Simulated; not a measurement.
{"material": "Fm-3m Ni(100) on Fm-3m SrO(100)", "family": "metals on semiconductors and insulators", "design": {"substrate": "SrO", "film": "Ni", "fit": 1}, "method": "One abrupt interface between two stoichiometric slabs in vacuum, at 0 K, with the film strained to the substrate. Indices are on the axes of each space group's standard setting. Each crystal was relaxed beforehand in r²SCAN+rVV10 in VASP. The learned potential PET-MAD ranked its faces and endings, and with D3 chose the arrangement, and but for magnetic metals and some other magnets set the film's thinning and inner displacements and each slab's far face, which DFT holds as they are. r²SCAN+rVV10 in our DFT code (PAW, 480 eV, dipole correction) relaxed up to 6 Å on each side of the interface, and the same atoms of each slab alone, for up to three pairs of endings. The values are those of the pair with the highest work of separation less the cost of its two cuts, which is the potential's less what the bare slabs gain in DFT. Band edges are those of the unstrained bulk crystals in HSE06, plus any spin–orbit shift from r²SCAN in VASP, lined up by the atoms' potentials in each slab's middle, and followed to the interface along any field there.", "check_against_measurements": {"summary": "The barriers were compared with published measurements on 249 pairs, whatever face was measured and with a pair's two barriers related by its measured gap, and were 0.45 eV off for electrons and 0.53 for holes (root mean square), with the largest misses on wide gaps. Their differences between two substrates under one metal beat predicting none, though for electrons only narrowly without the gaps of over 5 eV, but those between two metals on one substrate didn't: they were 0.44 eV off against 0.38, though 70% of those measured at 0.2 eV or more had the right sign. The works were compared with those of 62 pairs, mostly from liquid drops on ceramics or glass and then raised by 28% (the median by which the solid metals' calculated surface energies exceed their liquids' measured surface tensions), and were 0.76 J/m² too high on average, most of all on nitrides, SiC and diamond, and their differences were worse than predicting none (1.04 against 0.54 J/m²). The dipole is unchecked. Where two metals' barriers were calculated to differ by 0.65 eV or more, the measured difference was typically a third of that, so a ranking of metals is the calculation's, and may not hold in real contacts. The 25 electron barriers that were calculated at 0.6 eV or less, with 1.5 eV or more for holes, were 0.5 eV too low on average. About a fifth of the library was added after this comparison: most of its magnets, ordered alloys and semimetals, every crystal of over 24 atoms, and those with Pr, Nd or a noble gas. Eleven electron barriers with those metals, seven of them Cr's, were then 0.77 eV off, or 0.43 without Cr on BN, which was 2.2 eV too low. Three more were stopped unfinished.", "properties": {"electron barrier": {"bar": "missed, with an error in a change of substrate of 0.63 eV, against a bar of 0.40 and 1.31 for predicting no change", "least_change_taken_as_resolved": "0.65 eV"}, "hole barrier": {"bar": "missed, with an error in a change of substrate of 0.80 eV, against a bar of 0.40 and 1.71 for predicting no change", "least_change_taken_as_resolved": "0.8 eV"}}, "failed": {"a barrier's change between two metals on one substrate": "an error of 0.44 eV, against a bar of 0.40 and 0.38 for predicting no change", "work of separation": "an error in a change of 1.04 J/m², against a bar of 0.45 and 0.54 for predicting no change"}}, "known_limit": "Against measurements of liquid metals on crystals with a gap, this method's works of separation did worse than predicting no change. They are those of ideal, clean faces, and can be many times the measured ones, above all on diamond, SiC and nitrides. Our DFT code often warns that a k-mesh, which is shifted off Γ, lacks the crystal's symmetry. For 107 bulk crystals with that warning, the HSE06 gaps were within 0.1 eV of VASP's. Its effect on the slabs is untested.", "warnings": ["Nothing tests how far the two crystals would react in time, or whether this interface could be grown. Other faces, endings or oxygen contents can give very different values."], "substrate": {"formula": "SrO", "space_group": "Fm-3m", "lattice_lengths_A": [5.149, 5.149, 5.149], "face": "(100)", "cells_in_the_ending": 1, "outer_planes_before_relaxing": "SrO, SrO at 2.6 Å", "on_the_relaxed_bare_face": "each element's outermost atom lies at a depth of 0.0 Å for Sr and 0.1 Å for O", "hse06_gap_eV": 4.77, "r2scan_rvv10_gap_without_spin_orbit_coupling_eV": 3.75, "spin_orbit_coupling_included": true, "bare_ionisation_energy_eV": 4.81, "bare_electron_affinity_eV": 0.04}, "film": {"formula": "Ni", "space_group": "Fm-3m", "lattice_lengths_A": [3.469, 3.469, 3.469], "face": "(100)", "cells_in_the_ending": 1, "outer_planes_before_relaxing": "Ni, Ni at 1.7 Å", "note": "The lattice lengths are the unstrained crystal's, and the bare levels the strained film's.", "bare_work_function_eV": 4.94}, "fit": "2 cells of Ni(100) on 1 of SrO(100), with [010] along [011], in 13.3 Å² and 28 atoms; the film is strained by +5.0% and +5.0% in the plane and −5.5% along its normal", "values": {"electron_barrier_eV": 1.69, "hole_barrier_eV": 3.08, "work_of_separation_J_per_m2": 1.31, "shortest_distance_across_A": 2.16, "interface_dipole_eV": 3.21}, "standard_errors": {}, "definitions": {"electron_barrier_eV": "The substrate's conduction edge less the Fermi level.", "hole_barrier_eV": "The Fermi level less the substrate's valence edge.", "work_of_separation_J_per_m2": "The energy to part the interface into two relaxed slabs, with the film still strained.", "shortest_distance_across_A": "The shortest distance between an atom of the substrate and one of the film.", "interface_dipole_eV": "How far joining raises the film's levels against the substrate's, from where a common vacuum level puts them."}, "search": ["the learned potential PET-MAD, with D3's dispersion, relaxed 32 placings, and has a work of separation of 0.87 J/m² for this one", "SrO ends, before relaxing and in one cell of its face, in SrO, SrO at 2.6 Å", "in the search, ferromagnetic Ni kept its bulk's structure throughout"], "other_endings": [], "bonding": "shortest distance across 2.16 Å (Ni–O, the film's atom first); contacts within 1.17 times their covalent radii and 0.7 Å of both atoms' shortest: Ni–O 7.5 per nm² at 2.16 Å, Ni–Sr 7.5 per nm² at 2.68 Å", "structure": {"cell_A": [[3.641, 0.0, 0.0], [0.0, 3.641, 0.0], [0.0, 0.0, 40.96]], "symbols": "Sr O Sr O Sr O Sr O Sr O Sr O Sr O Ni Ni Ni Ni Ni Ni Ni Ni Ni Ni Ni Ni Ni Ni", "substrate_atoms": 14, "positions_from_the_learned_potential_A": [[3.64, 0.0, 6.54], [1.82, 1.82, 6.61], [1.82, 1.82, 9.09], [3.64, 0.0, 9.09], [0.0, 0.0, 11.67], [1.82, 1.82, 11.67], [1.82, 1.82, 14.25], [0.0, 0.0, 14.25], [0.0, 0.0, 16.82], [1.82, 1.82, 16.82], [1.82, 1.82, 19.41], [0.0, 0.0, 19.37], [3.64, 3.63, 21.93], [1.84, 1.84, 21.93], [0.1, 0.15, 34.42], [0.1, 1.97, 32.78], [0.1, 0.15, 31.14], [0.1, 1.97, 29.5], [0.1, 0.15, 27.86], [0.1, 1.97, 26.22], [0.1, 0.15, 24.58], [1.92, 1.97, 34.42], [1.92, 0.15, 32.78], [1.92, 1.97, 31.14], [1.92, 0.15, 29.5], [1.92, 1.97, 27.86], [1.92, 0.15, 26.22], [1.92, 1.97, 24.58]], "relaxed_positions_A": [[3.64, 0.0, 6.54], [1.82, 1.82, 6.61], [1.82, 1.82, 9.09], [3.64, 0.0, 9.09], [0.0, 0.0, 11.67], [1.82, 1.82, 11.67], [1.82, 1.82, 14.25], [0.0, 0.0, 14.25], [0.0, 0.0, 16.82], [1.82, 1.82, 16.82], [1.84, 1.84, 19.44], [0.02, 0.02, 19.42], [3.67, 3.69, 22.01], [1.86, 1.88, 22.04], [0.09, 0.13, 34.28], [0.09, 1.95, 32.64], [0.09, 0.13, 31.0], [0.09, 1.95, 29.36], [0.09, 0.13, 27.74], [0.09, 1.95, 26.1], [0.09, 0.12, 24.69], [1.91, 1.95, 34.28], [1.91, 0.13, 32.64], [1.91, 1.95, 31.0], [1.91, 0.13, 29.36], [1.91, 1.95, 27.74], [1.91, 0.12, 26.1], [1.89, 1.92, 24.2]], "largest_force_eV_per_A": 0.057}, "run_times": ["structure search with the learned potential PET-MAD and D3 (28 atoms): 58 s on 16 vCPUs (AMD EPYC).", "r²SCAN+rVV10 potentials and edges of a bulk crystal in our DFT code (2 atoms): 6 s on 16 vCPUs (Intel Xeon).", "HSE06 band edges of a bulk crystal in our DFT code (2 atoms): 6 s on 16 vCPUs (Intel Xeon).", "r²SCAN+rVV10 relaxation of a slab in our DFT code, 3 runs (14 to 28 atoms): 20 to 580 s each on 16 vCPUs (AMD EPYC, Intel Xeon).", "r²SCAN+rVV10 single point of a slab in our DFT code, 3 runs (14 to 28 atoms): 15 to 207 s each on 16 vCPUs (AMD EPYC, Intel Xeon)."]}